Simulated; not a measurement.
{"material": "Pa-3 PdAs₂(110) on Pmc2₁ ScAlN₂(010) [wurtzite (10-10)]", "family": "metals on semiconductors and insulators", "design": {"substrate": "ScAlN2", "film": "PdAs2", "fit": 1}, "method": "One abrupt interface between two stoichiometric slabs in vacuum, at 0 K, with the film strained to the substrate. Indices are on the axes of each space group's standard setting. Each crystal was relaxed beforehand in r²SCAN+rVV10 in VASP. The learned potential PET-MAD ranked its faces and endings, and with D3 chose the arrangement, and but for magnetic metals and some other magnets set the film's thinning and inner displacements and each slab's far face, which DFT holds as they are. r²SCAN+rVV10 in our DFT code (PAW, 480 eV, dipole correction) relaxed up to 6 Å on each side of the interface, and the same atoms of each slab alone, for up to three pairs of endings. The values are those of the pair with the highest work of separation less the cost of its two cuts, which is the potential's less what the bare slabs gain in DFT. Band edges are those of the unstrained bulk crystals in HSE06, plus any spin–orbit shift from r²SCAN in VASP, lined up by the atoms' potentials in each slab's middle, and followed to the interface along any field there.", "check_against_measurements": {"summary": "The barriers were compared with published measurements on 249 pairs, whatever face was measured and with a pair's two barriers related by its measured gap, and were 0.45 eV off for electrons and 0.53 for holes (root mean square), with the largest misses on wide gaps. Their differences between two substrates under one metal beat predicting none, though for electrons only narrowly without the gaps of over 5 eV, but those between two metals on one substrate didn't: they were 0.44 eV off against 0.38, though 70% of those measured at 0.2 eV or more had the right sign. The works were compared with those of 62 pairs, mostly from liquid drops on ceramics or glass and then raised by 28% (the median by which the solid metals' calculated surface energies exceed their liquids' measured surface tensions), and were 0.76 J/m² too high on average, most of all on nitrides, SiC and diamond, and their differences were worse than predicting none (1.04 against 0.54 J/m²). The dipole is unchecked. Where two metals' barriers were calculated to differ by 0.65 eV or more, the measured difference was typically a third of that, so a ranking of metals is the calculation's, and may not hold in real contacts. The 25 electron barriers that were calculated at 0.6 eV or less, with 1.5 eV or more for holes, were 0.5 eV too low on average. About a fifth of the library was added after this comparison: most of its magnets, ordered alloys and semimetals, every crystal of over 24 atoms, and those with Pr, Nd or a noble gas. Eleven electron barriers with those metals, seven of them Cr's, were then 0.77 eV off, or 0.43 without Cr on BN, which was 2.2 eV too low. Three more were stopped unfinished.", "properties": {"electron barrier": {"bar": "missed, with an error in a change of substrate of 0.63 eV, against a bar of 0.40 and 1.31 for predicting no change", "least_change_taken_as_resolved": "0.65 eV"}, "hole barrier": {"bar": "missed, with an error in a change of substrate of 0.80 eV, against a bar of 0.40 and 1.71 for predicting no change", "least_change_taken_as_resolved": "0.8 eV"}}, "failed": {"a barrier's change between two metals on one substrate": "an error of 0.44 eV, against a bar of 0.40 and 0.38 for predicting no change", "work of separation": "an error in a change of 1.04 J/m², against a bar of 0.45 and 0.54 for predicting no change"}}, "known_limit": "Against measurements of liquid metals on crystals with a gap, this method's works of separation did worse than predicting no change. They are those of ideal, clean faces, and can be many times the measured ones, above all on diamond, SiC and nitrides.", "warnings": ["Under this face, ScAlN₂'s ordered cell has planes with unlike shares of Sc and Al, where a random alloy's are alike. So its bare levels and the values belong to this ordering and ending, and needn't be the alloy's.", "ScAlN₂ is a small ordered cell, which stands for a crystal whose mixed atoms are usually disordered. Its gap and band edges may differ from a random one's by a few tenths of an eV.", "Nothing tests how far the two crystals would react in time, or whether this interface could be grown. Other faces, endings or oxygen contents can give very different values."], "substrate": {"formula": "ScAlN2", "space_group": "Pmc2_1", "lattice_lengths_A": [3.322, 5.916, 4.934], "face": "(010)", "cells_in_the_ending": 1, "outer_planes_before_relaxing": "ScN, AlN at 1.0 Å, AlN at 2.8 Å", "on_the_relaxed_bare_face": "each element's outermost atom lies at a depth of 0.0 Å for Sc, 0.0 Å for N and 0.9 Å for Al", "hse06_gap_eV": 4.21, "r2scan_rvv10_gap_without_spin_orbit_coupling_eV": 3.37, "spin_orbit_coupling_included": false, "bare_ionisation_energy_eV": 4.51, "bare_electron_affinity_eV": 0.3}, "film": {"formula": "PdAs2", "space_group": "Pa-3", "lattice_lengths_A": [6.01, 6.01, 6.01], "face": "(110)", "cells_in_the_ending": 1, "outer_planes_before_relaxing": "As, Pd₂As₂ at 1.0 Å, As₂ at 2.1 Å (the cut goes through a plane of As₂, and leaves it partly filled, with As)", "on_the_relaxed_bare_face": "each element's outermost atom lies at a depth of 0.0 Å for As and 1.1 Å for Pd", "note": "The lattice lengths are the unstrained crystal's, and the bare levels the strained film's.", "bare_work_function_eV": 4.88}, "fit": "1 cell of PdAs₂(110) on 3 of ScAlN₂(010), with [001] along [10-1], in 49.2 Å² and 132 atoms; the film is strained by +0.5% and −4.3% in the plane and +1.9% along its normal", "values": {"electron_barrier_eV": 1.84, "hole_barrier_eV": 2.37, "work_of_separation_J_per_m2": 1.69, "shortest_distance_across_A": 1.88, "interface_dipole_eV": 2.73}, "standard_errors": {}, "definitions": {"electron_barrier_eV": "The substrate's conduction edge less the Fermi level.", "hole_barrier_eV": "The Fermi level less the substrate's valence edge.", "work_of_separation_J_per_m2": "The energy to part the interface into two relaxed slabs, with the film still strained.", "shortest_distance_across_A": "The shortest distance between an atom of the substrate and one of the film.", "interface_dipole_eV": "How far joining raises the film's levels against the substrate's, from where a common vacuum level puts them."}, "search": ["the learned potential PET-MAD, with D3's dispersion, relaxed 32 placings, and has a work of separation of 1.94 J/m² for this one", "ScAlN₂ ends, before relaxing and in one cell of its face, in ScN, AlN at 1.0 Å, AlN at 2.8 Å", "PdAs₂ ends, before relaxing and in one cell of its face, in As, Pd₂As₂ at 1.0 Å, As₂ at 2.1 Å (the cut goes through a plane of As₂, and leaves it partly filled, with As)", "ScAlN₂'s indices are on its ordered cell's axes, and its (010) is the (10-10) face of its parent wurtzite"], "other_endings": [], "bonding": "shortest distance across 1.88 Å (As–N, the film's atom first); contacts within 1.17 times their covalent radii and 0.7 Å of both atoms' shortest: As–N 4.1 per nm² at 1.88–1.97 Å, Pd–N 2.0 per nm² at 2.45 Å, Pd–Sc 6.1 per nm² at 2.74–3.36 Å, As–Sc 4.1 per nm² at 2.80–3.02 Å", "structure": {"cell_A": [[3.322, 4.934, 0.0], [-6.643, 4.934, 0.0], [0.0, 0.0, 50.4]], "symbols": "Sc N Al N N Al N Sc Sc N Al N N Al N Sc Sc N Al N N Al N Sc Sc N Al N N Al N Sc Sc N Al N N Al N Sc Sc N Al N N Al N Sc Sc N Al N N Al N Sc Sc N Al N N Al N Sc Sc N Al N N Al N Sc Sc N Al N N Al N Sc Sc N Al N N Al N Sc Sc N Al N N Al N Sc As Pd Pd As As As As Pd Pd As As As As Pd Pd As As As As Pd Pd As As As As Pd Pd As As As As Pd Pd As As As", "substrate_atoms": 96, "positions_from_the_learned_potential_A": [[-3.33, 4.9, 7.41], [-3.33, 7.8, 7.44], [-1.67, 7.37, 8.27], [-1.67, 5.45, 8.42], [-1.67, 7.9, 10.09], [-4.99, 4.84, 10.21], [-3.33, 5.24, 11.11], [-3.33, 7.41, 11.16], [-3.32, 4.94, 13.23], [-3.32, 7.71, 13.28], [-1.66, 7.31, 14.2], [-1.66, 5.43, 14.32], [-1.66, 7.9, 15.97], [-4.98, 4.84, 16.09], [-3.32, 5.24, 17.02], [-3.32, 7.4, 17.07], [-3.32, 4.94, 19.14], [-3.32, 7.71, 19.19], [-1.66, 7.31, 20.12], [-1.66, 5.43, 20.24], [-1.66, 7.9, 21.89], [-4.98, 4.84, 22.01], [-3.32, 5.24, 22.94], [-3.32, 7.4, 22.98], [-3.32, 4.94, 25.03], [-3.33, 7.71, 25.12], [-1.65, 7.31, 26.0], [-1.66, 5.44, 26.1], [-1.64, 7.88, 27.79], [-4.99, 4.83, 27.85], [-3.34, 5.17, 28.77], [-3.3, 7.33, 28.87], [-3.33, 9.84, 7.41], [-0.01, 2.86, 7.44], [-4.99, 7.37, 8.27], [-4.99, 5.45, 8.42], [1.66, 2.97, 10.09], [1.66, 4.84, 10.21], [-0.0, 0.31, 11.11], [-0.0, 2.47, 11.16], [-0.0, 0.0, 13.23], [-0.0, 2.77, 13.28], [-4.98, 7.31, 14.2], [-4.98, 5.43, 14.32], [1.66, 2.96, 15.97], [1.66, 4.84, 16.09], [-0.0, 0.31, 17.02], [-0.0, 2.47, 17.07], [-0.0, 0.0, 19.14], [-0.0, 2.77, 19.19], [-4.98, 7.31, 20.12], [-4.98, 5.43, 20.24], [1.66, 2.96, 21.89], [1.66, 4.84, 22.01], [-0.0, 0.31, 22.94], [-0.0, 2.47, 22.98], [3.31, 4.93, 25.03], [-0.0, 2.78, 25.11], [-5.0, 7.32, 26.03], [-5.0, 5.44, 26.11], [1.62, 2.94, 27.84], [1.65, 4.81, 27.88], [-0.01, 0.26, 28.81], [-0.02, 2.37, 28.94], [-0.01, 4.9, 7.41], [-3.33, 2.86, 7.44], [-1.67, 2.43, 8.27], [1.65, 5.45, 8.42], [-1.67, 2.97, 10.09], [-1.67, 4.84, 10.21], [-0.0, 5.24, 11.11], [-3.33, 2.47, 11.16], [-0.0, 4.94, 13.23], [-3.32, 2.77, 13.28], [-1.66, 2.38, 14.2], [1.66, 5.43, 14.32], [-1.66, 2.96, 15.97], [-1.66, 4.84, 16.09], [-0.0, 5.24, 17.02], [-3.32, 2.47, 17.07], [-0.0, 4.94, 19.14], [-3.32, 2.77, 19.19], [-1.66, 2.38, 20.12], [1.66, 5.43, 20.24], [-1.66, 2.96, 21.89], [-1.66, 4.84, 22.01], [-0.0, 5.24, 22.94], [-3.32, 2.47, 22.98], [0.01, 4.93, 25.03], [-3.31, 2.78, 25.11], [-1.66, 2.39, 26.04], [1.67, 5.43, 26.15], [-1.62, 3.0, 27.83], [-1.64, 4.88, 27.85], [0.03, 5.44, 28.7], [-3.32, 2.83, 29.01], [-5.39, 5.7, 42.99], [-0.82, 6.79, 41.88], [2.85, 4.27, 41.91], [-3.67, 4.3, 41.89], [-1.23, 4.42, 42.14], [1.41, 2.41, 41.16], [1.41, 6.1, 41.05], [-4.05, 5.57, 39.73], [-0.73, 3.11, 39.97], [-2.01, 6.88, 39.81], [-2.76, 9.16, 39.73], [0.55, 5.02, 39.0], [-2.75, 3.75, 38.67], [2.56, 4.34, 37.66], [-0.7, 6.79, 37.68], [-0.31, 1.9, 37.72], [-4.56, 6.82, 37.65], [-1.98, 4.89, 36.68], [-1.98, 8.6, 36.49], [-0.72, 3.09, 35.51], [-4.08, 5.58, 35.49], [1.36, 4.43, 35.48], [0.53, 6.7, 35.5], [-2.85, 7.5, 34.53], [0.53, 1.29, 34.22], [-0.77, 6.83, 33.41], [2.57, 4.31, 33.27], [-3.67, 4.37, 33.26], [-1.29, 4.38, 33.49], [1.37, 2.4, 32.17], [1.32, 6.09, 32.11], [-3.98, 5.54, 30.98], [-0.91, 3.09, 31.36], [-1.88, 6.8, 31.22], [-2.88, 9.45, 30.66], [-0.22, 5.15, 30.49]], "relaxed_positions_A": [[-3.33, 4.9, 7.41], [-3.33, 7.8, 7.44], [-1.67, 7.37, 8.27], [-1.67, 5.45, 8.42], [-1.67, 7.9, 10.09], [-4.99, 4.84, 10.21], [-3.33, 5.24, 11.11], [-3.33, 7.41, 11.16], [-3.32, 4.94, 13.23], [-3.32, 7.71, 13.28], [-1.66, 7.31, 14.2], [-1.66, 5.43, 14.32], [-1.66, 7.9, 15.97], [-4.98, 4.84, 16.09], [-3.32, 5.24, 17.02], [-3.32, 7.4, 17.07], [-3.32, 4.94, 19.14], [-3.32, 7.71, 19.19], [-1.66, 7.31, 20.12], [-1.66, 5.43, 20.24], [-1.66, 7.9, 21.89], [-4.98, 4.84, 22.01], [-3.32, 5.24, 22.94], [-3.32, 7.4, 22.98], [-3.32, 4.94, 25.04], [-3.32, 7.72, 25.11], [-1.65, 7.31, 26.03], [-1.66, 5.44, 26.11], [-1.65, 7.87, 27.81], [-4.98, 4.83, 27.84], [-3.35, 5.16, 28.77], [-3.29, 7.31, 28.93], [-3.33, 9.84, 7.41], [-0.01, 2.86, 7.44], [-4.99, 7.37, 8.27], [-4.99, 5.45, 8.42], [1.66, 2.97, 10.09], [1.66, 4.84, 10.21], [-0.0, 0.31, 11.11], [-0.0, 2.47, 11.16], [0.0, 0.0, 13.23], [0.0, 2.77, 13.28], [-4.98, 7.31, 14.2], [-4.98, 5.43, 14.32], [1.66, 2.96, 15.97], [1.66, 4.84, 16.09], [0.0, 0.31, 17.02], [0.0, 2.47, 17.07], [0.0, 0.0, 19.14], [0.0, 2.77, 19.19], [-4.98, 7.31, 20.12], [-4.98, 5.43, 20.24], [1.66, 2.96, 21.89], [1.66, 4.84, 22.01], [0.0, 0.31, 22.94], [0.0, 2.47, 22.98], [3.31, 4.94, 25.04], [-0.0, 2.78, 25.1], [-4.99, 7.32, 26.05], [-4.99, 5.44, 26.1], [1.65, 2.96, 27.85], [1.65, 4.84, 27.88], [0.0, 0.37, 28.69], [-0.01, 2.44, 28.96], [-0.01, 4.9, 7.41], [-3.33, 2.86, 7.44], [-1.67, 2.43, 8.27], [1.65, 5.45, 8.42], [-1.67, 2.97, 10.09], [-1.67, 4.84, 10.21], [-0.0, 5.24, 11.11], [-3.33, 2.47, 11.16], [0.0, 4.94, 13.23], [-3.32, 2.77, 13.28], [-1.66, 2.38, 14.2], [1.66, 5.43, 14.32], [-1.66, 2.96, 15.97], [-1.66, 4.84, 16.09], [0.0, 5.24, 17.02], [-3.32, 2.47, 17.07], [0.0, 4.94, 19.14], [-3.32, 2.77, 19.19], [-1.66, 2.38, 20.12], [1.66, 5.43, 20.24], [-1.66, 2.96, 21.89], [-1.66, 4.84, 22.01], [0.0, 5.24, 22.94], [-3.32, 2.47, 22.98], [-0.0, 4.93, 25.04], [-3.32, 2.79, 25.1], [-1.66, 2.38, 26.05], [1.65, 5.43, 26.13], [-1.63, 2.99, 27.82], [-1.66, 4.88, 27.87], [0.01, 5.4, 28.72], [-3.31, 2.81, 29.04], [-5.36, 5.58, 43.11], [-0.79, 6.67, 42.0], [2.88, 4.16, 42.03], [-3.64, 4.18, 42.01], [-1.2, 4.3, 42.26], [1.44, 2.29, 41.28], [1.44, 5.98, 41.18], [-4.03, 5.46, 39.85], [-0.71, 2.99, 40.1], [-1.99, 6.76, 39.93], [-2.74, 9.05, 39.86], [0.58, 4.91, 39.12], [-2.72, 3.64, 38.8], [2.59, 4.23, 37.79], [-0.68, 6.68, 37.81], [-0.28, 1.78, 37.84], [-4.54, 6.71, 37.77], [-1.95, 4.78, 36.8], [-1.95, 8.48, 36.62], [-0.72, 2.98, 35.65], [-4.05, 5.46, 35.61], [1.33, 4.33, 35.68], [0.52, 6.6, 35.59], [-2.83, 7.37, 34.65], [0.54, 1.18, 34.38], [-0.73, 6.75, 33.5], [2.56, 4.18, 33.52], [-3.59, 4.28, 33.3], [-1.21, 4.31, 33.59], [1.31, 2.36, 32.37], [1.63, 5.75, 31.84], [-4.11, 5.63, 31.04], [-0.99, 3.02, 31.46], [-1.82, 6.81, 31.25], [-3.1, 9.61, 30.54], [-0.31, 5.07, 30.54]], "largest_force_eV_per_A": 0.036}, "run_times": ["structure search with the learned potential PET-MAD and D3 (132 atoms): 228 s on 16 vCPUs (AMD EPYC).", "r²SCAN+rVV10 potentials and edges of a bulk crystal in our DFT code (8 atoms): 4 s on 16 vCPUs (AMD EPYC).", "HSE06 band edges of a bulk crystal in our DFT code (8 atoms): 5 s on 16 vCPUs (AMD EPYC).", "r²SCAN+rVV10 relaxation of a slab in our DFT code, 3 runs (36 to 132 atoms): 68 to 451 s each on 16 vCPUs (AMD EPYC).", "r²SCAN+rVV10 single point of a slab in our DFT code, 3 runs (36 to 132 atoms): 35 to 283 s each on 16 vCPUs (AMD EPYC, Intel Xeon)."]}